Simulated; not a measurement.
{"series": "Adsorption of the chlorosilanes on bare wurtzite ZnO(10-10)", "what_changes": "the number of Cl", "about": "These values are gathered from the members' own records, and the series may have further members that aren't given here. A pair of members is compared in the methods that have both. The methods disagree on it if two put it in opposite orders, each by more than any stated margin, and it's otherwise too close to tell if one is within that margin. Signs are counted likewise. A percentage is null where the mean size is within the margin. Agreement between methods doesn't show that they're right.", "quantities": [{"quantity": "adsorption energy, in eV", "methods_and_checks": ["Plane-wave PAW DFT, with one adsorbate in a periodic slab's cell. A learned potential proposed the poses, r²SCAN+rVV10 relaxed the best, and the other functionals took its lowest structure, which they relaxed again on metals and left as it was elsewhere, so another form may be lower in them. Each value is for the lowest structure found in which the adsorbate stays whole, counted from the clean slab and the free adsorbate, and is negative for binding. A member that reacted in every start, or in effect in its lowest structure, is missing. Reactions weren't searched for and no barrier was calculated, so a member with no remark on a lower product may be only metastable too. Members can also differ in their cell, as each one's coverage shows, and unlike surfaces in their slab's thickness and in how fully they're ended."], "members": [{"member": "SiH4", "note": "0.7 per nm²; H partly bonded to the surface's Zn at 1.88 Å; the search also met a lower product of a reaction, at -1.67 eV in r²SCAN+rVV10; its class is unchecked against measurements", "r²SCAN+rVV10": -0.53, "rev-vdW-DF2": -0.44, "RPBE-D3": -0.53, "HSE06-D3": -0.56, "ωB97M-V": -0.5}, {"member": "SiH2Cl2", "note": "0.7 per nm²; Si bonded to the surface's O at 1.62 Å, with 1 Si–Cl bond much stretched, with 1 Zn–O bond of the slab opened; its class is unchecked against measurements; its own record has a doubt", "r²SCAN+rVV10": -2.71, "rev-vdW-DF2": -2.39, "RPBE-D3": -2.41, "HSE06-D3": -2.89, "ωB97M-V": -2.82}, {"member": "SiHCl3", "note": "0.7 per nm²; Si bonded to the surface's O at 1.65 Å; the search also met a lower product of a reaction, at -2.80 eV in r²SCAN+rVV10; its class is unchecked against measurements", "r²SCAN+rVV10": -2.01, "rev-vdW-DF2": -1.69, "RPBE-D3": -1.79, "HSE06-D3": -2.19, "ωB97M-V": -2.06}, {"member": "SiCl4", "note": "0.7 per nm²; Cl partly bonded to the surface's Zn at 2.69 Å; the search also met a lower product of a reaction, at -2.75 eV in r²SCAN+rVV10; its class is unchecked against measurements", "r²SCAN+rVV10": -0.72, "rev-vdW-DF2": -0.54, "RPBE-D3": -0.52, "HSE06-D3": -0.78, "ωB97M-V": -0.7}], "agreement": {"margin": 0.05, "all methods": {"on_each_member's_sign": {"agree": 4, "disagree": 0}, "on_each_pair's_order": {"agree": 5, "disagree": 0, "too_close_to_tell": 1}}, "rev-vdW-DF2 against r²SCAN+rVV10": {"on_each_member's_sign": {"agree": 4, "disagree": 0}, "on_each_pair's_order": {"agree": 6, "disagree": 0}, "mean_difference": 0.227, "mean_absolute_difference_as_percent_of_the_mean_size": 15.2, "mean_absolute_difference_in_changes_between_members_as_percent_of_their_mean_size": 10.6}, "RPBE-D3 against r²SCAN+rVV10": {"on_each_member's_sign": {"agree": 4, "disagree": 0}, "on_each_pair's_order": {"agree": 5, "disagree": 0, "too_close_to_tell": 1}, "mean_difference": 0.18, "mean_absolute_difference_as_percent_of_the_mean_size": 12.1, "mean_absolute_difference_in_changes_between_members_as_percent_of_their_mean_size": 11.7}, "HSE06-D3 against r²SCAN+rVV10": {"on_each_member's_sign": {"agree": 4, "disagree": 0}, "on_each_pair's_order": {"agree": 6, "disagree": 0}, "mean_difference": -0.113, "mean_absolute_difference_as_percent_of_the_mean_size": 7.5, "mean_absolute_difference_in_changes_between_members_as_percent_of_their_mean_size": 7.3}, "ωB97M-V against r²SCAN+rVV10": {"on_each_member's_sign": {"agree": 4, "disagree": 0}, "on_each_pair's_order": {"agree": 6, "disagree": 0}, "mean_difference": -0.0275, "mean_absolute_difference_as_percent_of_the_mean_size": 3.5, "mean_absolute_difference_in_changes_between_members_as_percent_of_their_mean_size": 6.3}}}]}